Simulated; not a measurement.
{"material": "Pm-3m SrMg(111) on P-3m1 La₂O₂S(0001)", "family": "metals on semiconductors and insulators", "design": {"substrate": "La2O2S", "film": "SrMg", "fit": 1}, "method": "One abrupt interface between two stoichiometric slabs in vacuum, at 0 K, with the film strained to the substrate. Indices are on the axes of each space group's standard setting. Each crystal was relaxed beforehand in r²SCAN+rVV10 in VASP. The learned potential PET-MAD ranked its faces and endings, and with D3 chose the arrangement, and but for magnetic metals and some other magnets set the film's thinning and inner displacements and each slab's far face, which DFT holds as they are. r²SCAN+rVV10 in our DFT code (PAW, 480 eV, dipole correction) relaxed up to 6 Å on each side of the interface, and the same atoms of each slab alone, for up to three pairs of endings. The values are those of the pair with the highest work of separation less the cost of its two cuts, which is the potential's less what the bare slabs gain in DFT. Band edges are those of the unstrained bulk crystals in HSE06, plus any spin–orbit shift from r²SCAN in VASP, lined up by the atoms' potentials in each slab's middle, and followed to the interface along any field there.", "check_against_measurements": {"summary": "The barriers were compared with published measurements on 249 pairs, whatever face was measured and with a pair's two barriers related by its measured gap, and were 0.45 eV off for electrons and 0.53 for holes (root mean square), with the largest misses on wide gaps. Their differences between two substrates under one metal beat predicting none, though for electrons only narrowly without the gaps of over 5 eV, but those between two metals on one substrate didn't: they were 0.44 eV off against 0.38, though 70% of those measured at 0.2 eV or more had the right sign. The works were compared with those of 62 pairs, mostly from liquid drops on ceramics or glass and then raised by 28% (the median by which the solid metals' calculated surface energies exceed their liquids' measured surface tensions), and were 0.76 J/m² too high on average, most of all on nitrides, SiC and diamond, and their differences were worse than predicting none (1.04 against 0.54 J/m²). The dipole is unchecked. Where two metals' barriers were calculated to differ by 0.65 eV or more, the measured difference was typically a third of that, so a ranking of metals is the calculation's, and may not hold in real contacts. The 25 electron barriers that were calculated at 0.6 eV or less, with 1.5 eV or more for holes, were 0.5 eV too low on average. About a fifth of the library was added after this comparison: most of its magnets, ordered alloys and semimetals, every crystal of over 24 atoms, and those with Pr, Nd or a noble gas. Eleven electron barriers with those metals, seven of them Cr's, were then 0.77 eV off, or 0.43 without Cr on BN, which was 2.2 eV too low. Three more were stopped unfinished.", "properties": {"electron barrier": {"bar": "missed, with an error in a change of substrate of 0.63 eV, against a bar of 0.40 and 1.31 for predicting no change", "least_change_taken_as_resolved": "0.65 eV"}, "hole barrier": {"bar": "missed, with an error in a change of substrate of 0.80 eV, against a bar of 0.40 and 1.71 for predicting no change", "least_change_taken_as_resolved": "0.8 eV"}}, "failed": {"a barrier's change between two metals on one substrate": "an error of 0.44 eV, against a bar of 0.40 and 0.38 for predicting no change", "work of separation": "an error in a change of 1.04 J/m², against a bar of 0.45 and 0.54 for predicting no change"}}, "known_limit": "Against measurements of liquid metals on crystals with a gap, this method's works of separation did worse than predicting no change. They are those of ideal, clean faces, and can be many times the measured ones, above all on diamond, SiC and nitrides.", "warnings": ["Nothing tests whether the two crystals would react, or whether this interface could be grown. Other faces, endings or oxygen contents can give very different values."], "caution": "Some of these results are doubtful; see the notes after them.", "substrate": {"formula": "La2O2S", "space_group": "P-3m1", "lattice_lengths_A": [4.042, 4.042, 6.931], "face": "(0001)", "cells_in_the_ending": 1, "outer_planes_before_relaxing": "O, La at 0.6 Å, S at 2.6 Å", "hse06_gap_eV": 4.08, "r2scan_rvv10_gap_without_spin_orbit_coupling_eV": 3.34, "spin_orbit_coupling_included": true, "bare_ionisation_energy_eV": 5.58, "bare_electron_affinity_eV": 1.49}, "film": {"formula": "SrMg", "space_group": "Pm-3m", "lattice_lengths_A": [4.179, 4.179, 4.179], "face": "(111)", "cells_in_the_ending": 1, "outer_planes_before_relaxing": "Mg, Sr at 1.2 Å, Mg at 2.4 Å", "note": "The lattice lengths are the unstrained crystal's, and the bare levels the strained film's.", "bare_work_function_eV": 3.17}, "fit": "4 cells of SrMg(111) on 9 of La₂O₂S(0001), with [1-10] along [11-20], in 127.4 Å² and 175 atoms; the film is strained by +2.6% and +2.6% in the plane and −0.7% along its normal", "values": {"electron_barrier_eV": 0.54, "hole_barrier_eV": 3.54, "work_of_separation_J_per_m2": 0.78, "shortest_distance_across_A": 2.02, "interface_dipole_eV": 1.13}, "standard_errors": {}, "definitions": {"electron_barrier_eV": "The substrate's conduction edge less the Fermi level.", "hole_barrier_eV": "The Fermi level less the substrate's valence edge.", "work_of_separation_J_per_m2": "The energy to part the interface into two relaxed slabs, with the film still strained.", "shortest_distance_across_A": "The shortest distance between an atom of the substrate and one of the film.", "interface_dipole_eV": "How far joining raises the film's levels against the substrate's, from where a common vacuum level puts them."}, "search": ["the learned potential PET-MAD, with D3's dispersion, relaxed 32 placings of 2 pairs of endings, and has a work of separation of 0.88 J/m² for this one", "La₂O₂S ends, before relaxing and in one cell of its face, in O, La at 0.6 Å, S at 2.6 Å", "SrMg ends, before relaxing and in one cell of its face, in Mg, Sr at 1.2 Å, Mg at 2.4 Å"], "other_endings": ["in the same DFT with SrMg ending in Sr, Mg at 1.2 Å, Sr at 2.4 Å, which ranks 0.29 J/m² behind: electron barrier 0.51 eV, hole barrier 3.57 eV, dipole +0.52 eV and work of separation 0.49 J/m² (its joined cell's furthest atom, of Sr, moved 0.58 Å)"], "bonding": "shortest distance across 2.02 Å (Mg–O, the film's atom first); contacts within 1.17 times their covalent radii and 0.7 Å of both atoms' shortest: Mg–O 3.1 per nm² at 2.02–2.04 Å, Sr–O 2.4 per nm² at 2.53–2.56 Å", "structure": {"cell_A": [[12.127, 0.0, 0.0], [-6.064, 10.502, 0.0], [0.0, 0.0, 44.8]], "symbols": "O La S La O O La S La O O La S La O O La S La O O La S La O O La S La O O La S La O O La S La O O La S La O O La S La O O La S La O O La S La O O La S La O O La S La O O La S La O O La S La O O La S La O O La S La O O La S La O O La S La O O La S La O O La S La O O La S La O O La S La O O La S La O O La S La O O La S La O Sr Mg Sr Mg Sr Mg Sr Mg Sr Mg Sr Mg Sr Mg Sr Mg Sr Mg Sr Mg Sr Mg Sr Mg Sr Mg Sr Mg Sr Mg Sr Mg Sr Mg Sr Mg Sr Mg Sr Mg", "substrate_atoms": 135, "positions_from_the_learned_potential_A": [[-0.01, 2.33, 6.64], [2.02, 1.16, 7.21], [12.12, 0.0, 9.18], [-0.01, 2.33, 11.13], [2.02, 1.17, 11.77], [-0.0, 2.33, 13.55], [2.02, 1.17, 14.18], [0.0, 0.0, 16.12], [-0.0, 2.33, 18.06], [2.02, 1.17, 18.7], [-0.0, 2.33, 20.48], [2.01, 1.18, 21.08], [-0.03, 0.09, 23.13], [0.02, 2.34, 25.17], [2.13, 1.16, 25.8], [-2.03, 5.83, 6.64], [-0.01, 4.66, 7.21], [10.1, 3.5, 9.18], [-2.03, 5.83, 11.13], [-0.0, 4.67, 11.77], [-2.02, 5.83, 13.55], [-0.0, 4.67, 14.18], [-2.02, 3.5, 16.12], [-2.02, 5.83, 18.06], [-0.0, 4.67, 18.7], [-2.02, 5.83, 20.48], [0.0, 4.66, 21.08], [-1.96, 3.44, 23.14], [-1.99, 5.8, 24.88], [0.04, 4.76, 25.8], [-4.05, 9.33, 6.64], [-2.03, 8.17, 7.21], [8.08, 7.0, 9.18], [-4.05, 9.33, 11.13], [-2.02, 8.17, 11.77], [-4.04, 9.34, 13.55], [-2.02, 8.17, 14.18], [8.08, 7.0, 16.12], [-4.04, 9.34, 18.06], [-2.02, 8.17, 18.7], [-4.04, 9.34, 20.48], [-2.02, 8.17, 21.07], [8.08, 7.0, 23.07], [-4.07, 9.38, 24.87], [-2.08, 8.14, 25.65], [4.04, 2.33, 6.64], [6.06, 1.16, 7.21], [4.04, 0.0, 9.18], [4.04, 2.33, 11.13], [6.06, 1.17, 11.77], [4.04, 2.33, 13.55], [6.06, 1.17, 14.18], [4.04, -0.0, 16.12], [4.04, 2.33, 18.06], [6.06, 1.17, 18.7], [4.04, 2.33, 20.48], [6.06, 1.17, 21.07], [4.03, 0.01, 23.06], [4.11, 2.33, 24.94], [6.05, 1.11, 25.51], [2.02, 5.83, 6.64], [4.04, 4.66, 7.21], [2.02, 3.5, 9.18], [2.01, 5.83, 11.13], [4.04, 4.67, 11.77], [2.02, 5.83, 13.55], [4.04, 4.67, 14.18], [2.02, 3.5, 16.12], [2.02, 5.83, 18.06], [4.04, 4.67, 18.7], [2.02, 5.83, 20.48], [4.04, 4.67, 21.08], [1.99, 3.48, 23.16], [2.05, 5.89, 24.94], [4.08, 4.69, 25.66], [-0.01, 9.33, 6.64], [2.02, 8.17, 7.21], [-0.0, 7.0, 9.18], [-0.01, 9.33, 11.13], [2.02, 8.17, 11.77], [-0.0, 9.34, 13.55], [2.02, 8.17, 14.18], [-0.0, 7.0, 16.12], [-0.0, 9.34, 18.06], [2.02, 8.17, 18.7], [-0.0, 9.34, 20.48], [2.02, 8.17, 21.07], [-0.0, 6.99, 23.06], [-0.01, 9.33, 24.98], [1.97, 8.17, 25.51], [8.08, 2.33, 6.64], [10.1, 1.16, 7.21], [8.08, 0.0, 9.18], [8.08, 2.33, 11.13], [10.11, 1.17, 11.77], [8.08, 2.33, 13.55], [10.11, 1.17, 14.18], [8.08, -0.0, 16.12], [8.08, 2.33, 18.06], [10.11, 1.17, 18.7], [8.08, 2.33, 20.48], [10.11, 1.17, 21.08], [2.01, 10.5, 23.04], [8.03, 2.27, 24.94], [10.04, 1.12, 25.84], [6.06, 5.83, 6.64], [8.08, 4.66, 7.21], [6.06, 3.5, 9.18], [6.06, 5.83, 11.13], [8.08, 4.67, 11.77], [6.06, 5.83, 13.55], [8.08, 4.67, 14.18], [6.06, 3.5, 16.12], [6.06, 5.83, 18.06], [8.08, 4.67, 18.7], [6.06, 5.83, 20.48], [8.08, 4.67, 21.07], [6.07, 3.53, 23.08], [6.12, 5.86, 25.01], [8.13, 4.57, 25.55], [4.04, 9.33, 6.64], [6.06, 8.17, 7.21], [4.04, 7.0, 9.18], [4.04, 9.33, 11.13], [6.06, 8.17, 11.77], [4.04, 9.34, 13.55], [6.06, 8.17, 14.18], [4.04, 7.0, 16.12], [4.04, 9.34, 18.06], [6.06, 8.17, 18.7], [4.04, 9.34, 20.48], [6.06, 8.17, 21.07], [4.07, 6.99, 23.07], [3.95, 9.32, 24.92], [5.99, 8.25, 25.53], [3.21, 4.15, 38.16], [3.22, 7.65, 36.9], [6.24, 5.9, 35.84], [3.21, 4.14, 34.66], [3.21, 7.65, 33.41], [6.23, 5.89, 32.61], [3.22, 4.17, 31.01], [3.4, 7.55, 29.27], [6.53, 6.07, 29.49], [4.06, 4.67, 27.66], [9.27, 4.15, 38.16], [-2.85, 7.65, 36.9], [0.18, 5.9, 35.84], [9.28, 4.14, 34.66], [-2.86, 7.65, 33.41], [0.07, 5.94, 31.97], [9.27, 4.01, 31.05], [-2.46, 7.55, 30.23], [0.04, 5.35, 28.22], [8.47, 4.54, 27.53], [0.18, 9.4, 38.16], [6.25, 2.4, 36.9], [9.28, 0.64, 35.84], [0.18, 9.4, 34.66], [6.24, 2.39, 33.41], [9.36, 0.64, 32.16], [0.32, 9.52, 30.66], [6.21, 2.64, 29.22], [9.73, 0.92, 28.26], [-2.81, 7.75, 27.47], [6.24, 9.4, 38.16], [0.18, 2.4, 36.9], [3.21, 0.64, 35.84], [6.24, 9.4, 34.66], [0.18, 2.39, 33.41], [3.22, 0.61, 32.03], [6.25, 9.45, 31.04], [0.19, 2.41, 30.01], [2.66, 0.84, 28.21], [6.14, 8.53, 27.51]], "relaxed_positions_A": [[-0.01, 2.33, 6.64], [2.02, 1.16, 7.21], [12.12, 0.0, 9.18], [-0.01, 2.33, 11.13], [2.02, 1.17, 11.77], [0.0, 2.33, 13.55], [2.02, 1.17, 14.18], [0.0, 0.0, 16.12], [0.0, 2.33, 18.06], [2.02, 1.17, 18.7], [0.0, 2.33, 20.48], [2.02, 1.18, 21.12], [-0.03, 0.09, 23.09], [0.02, 2.34, 25.26], [2.12, 1.16, 25.76], [-2.03, 5.83, 6.64], [-0.01, 4.66, 7.21], [10.1, 3.5, 9.18], [-2.03, 5.83, 11.13], [0.0, 4.67, 11.77], [-2.02, 5.83, 13.55], [0.0, 4.67, 14.18], [-2.02, 3.5, 16.12], [-2.02, 5.83, 18.06], [0.0, 4.67, 18.7], [-2.02, 5.83, 20.48], [0.01, 4.66, 21.12], [-1.96, 3.44, 23.1], [-1.99, 5.8, 24.89], [0.04, 4.76, 25.76], [-4.05, 9.33, 6.64], [-2.03, 8.17, 7.21], [8.08, 7.0, 9.18], [-4.05, 9.33, 11.13], [-2.02, 8.17, 11.77], [-4.04, 9.34, 13.55], [-2.02, 8.17, 14.18], [8.08, 7.0, 16.12], [-4.04, 9.34, 18.06], [-2.02, 8.17, 18.7], [-4.04, 9.34, 20.48], [-2.02, 8.17, 21.11], [8.08, 7.0, 23.04], [-4.07, 9.38, 24.87], [-2.07, 8.15, 25.57], [4.04, 2.33, 6.64], [6.06, 1.16, 7.21], [4.04, 0.0, 9.18], [4.04, 2.33, 11.13], [6.06, 1.17, 11.77], [4.04, 2.33, 13.55], [6.06, 1.17, 14.18], [4.04, 0.0, 16.12], [4.04, 2.33, 18.06], [6.06, 1.17, 18.7], [4.04, 2.33, 20.48], [6.06, 1.17, 21.11], [4.04, 0.0, 23.04], [4.11, 2.34, 24.99], [6.05, 1.12, 25.44], [2.02, 5.83, 6.64], [4.04, 4.66, 7.21], [2.02, 3.5, 9.18], [2.01, 5.83, 11.13], [4.04, 4.67, 11.77], [2.02, 5.83, 13.55], [4.04, 4.67, 14.18], [2.02, 3.5, 16.12], [2.02, 5.83, 18.06], [4.04, 4.67, 18.7], [2.02, 5.83, 20.48], [4.04, 4.67, 21.12], [1.99, 3.49, 23.12], [2.05, 5.89, 24.98], [4.08, 4.7, 25.6], [-0.01, 9.33, 6.64], [2.02, 8.17, 7.21], [-0.0, 7.0, 9.18], [-0.01, 9.33, 11.13], [2.02, 8.17, 11.77], [0.0, 9.34, 13.55], [2.02, 8.17, 14.18], [0.0, 7.0, 16.12], [0.0, 9.34, 18.06], [2.02, 8.17, 18.7], [0.0, 9.34, 20.48], [2.02, 8.17, 21.11], [-0.0, 7.0, 23.04], [-0.02, 9.33, 25.07], [1.97, 8.18, 25.45], [8.08, 2.33, 6.64], [10.1, 1.16, 7.21], [8.08, 0.0, 9.18], [8.08, 2.33, 11.13], [10.11, 1.17, 11.77], [8.08, 2.33, 13.55], [10.11, 1.17, 14.18], [8.08, 0.0, 16.12], [8.08, 2.33, 18.06], [10.11, 1.17, 18.7], [8.08, 2.33, 20.48], [10.11, 1.17, 21.12], [2.01, 10.5, 23.02], [8.04, 2.27, 24.98], [10.02, 1.11, 25.79], [6.06, 5.83, 6.64], [8.08, 4.66, 7.21], [6.06, 3.5, 9.18], [6.06, 5.83, 11.13], [8.08, 4.67, 11.77], [6.06, 5.83, 13.55], [8.08, 4.67, 14.18], [6.06, 3.5, 16.12], [6.06, 5.83, 18.06], [8.08, 4.67, 18.7], [6.06, 5.83, 20.48], [8.09, 4.66, 21.11], [6.07, 3.53, 23.05], [6.12, 5.87, 25.08], [8.16, 4.58, 25.51], [4.04, 9.33, 6.64], [6.06, 8.17, 7.21], [4.04, 7.0, 9.18], [4.04, 9.33, 11.13], [6.06, 8.17, 11.77], [4.04, 9.34, 13.55], [6.06, 8.17, 14.18], [4.04, 7.0, 16.12], [4.04, 9.34, 18.06], [6.06, 8.17, 18.7], [4.04, 9.34, 20.48], [6.06, 8.17, 21.11], [4.07, 6.99, 23.04], [3.96, 9.33, 24.96], [5.99, 8.26, 25.48], [3.19, 4.13, 38.18], [3.2, 7.63, 36.92], [6.23, 5.88, 35.86], [3.19, 4.13, 34.68], [3.19, 7.63, 33.43], [6.17, 5.87, 32.63], [3.22, 4.16, 31.0], [3.37, 7.55, 29.14], [6.54, 6.08, 29.5], [4.03, 4.66, 27.63], [9.25, 4.13, 38.18], [-2.87, 7.63, 36.92], [0.16, 5.88, 35.86], [9.26, 4.13, 34.68], [-2.88, 7.63, 33.43], [0.04, 5.89, 32.03], [9.24, 3.95, 31.06], [-2.28, 7.44, 30.21], [0.05, 5.3, 28.26], [8.48, 4.52, 27.5], [0.16, 9.38, 38.18], [6.23, 2.38, 36.92], [9.26, 0.63, 35.86], [0.16, 9.38, 34.68], [6.22, 2.38, 33.43], [9.34, 0.64, 32.2], [0.35, 9.56, 30.72], [6.21, 2.61, 29.05], [9.75, 0.92, 28.3], [-2.76, 7.8, 27.46], [6.22, 9.38, 38.18], [0.16, 2.38, 36.92], [3.19, 0.63, 35.86], [6.22, 9.38, 34.68], [0.16, 2.38, 33.43], [3.14, 0.63, 32.08], [6.18, 9.44, 31.04], [0.19, 2.39, 30.11], [2.63, 0.85, 28.25], [6.15, 8.55, 27.48]], "largest_force_eV_per_A": 0.042}, "notes_on_the_results": {"warnings": ["The joined cell has rearranged, moving an atom of Mg in SrMg by 3.3 Å, and another search could end elsewhere.", "Alone, the slab of SrMg has rearranged, moving an atom of Mg by 3.9 Å. Its bare levels are that slab's, and the work is measured against it.", "In the joined cell, through much of the slab of SrMg, some distances between neighbours have changed by about 0.4 Å beyond any strain, so it may no longer have the structure that is named."]}, "run_times": ["structure search with the learned potential PET-MAD and D3 (175 atoms): 268 s on 16 vCPUs (AMD EPYC).", "r²SCAN+rVV10 potentials and edges of a bulk crystal in our DFT code (5 atoms): 5 s on 16 vCPUs (AMD EPYC).", "HSE06 band edges of a bulk crystal in our DFT code (5 atoms): 8 s on 16 vCPUs (AMD EPYC).", "r²SCAN+rVV10 relaxation of a slab in our DFT code, 5 runs (40 to 175 atoms): 46 to 883 s each on 16 vCPUs (AMD EPYC, Intel Xeon).", "r²SCAN+rVV10 single point of a slab in our DFT code, 2 runs (175 atoms): 339 to 383 s each on 60 vCPUs (AMD EPYC).", "r²SCAN+rVV10 single point of a slab in our DFT code, 3 runs (40 to 135 atoms): 46 to 706 s each on 16 vCPUs (AMD EPYC, Intel Xeon)."]}